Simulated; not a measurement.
{"material": "amorphous Si₄₅Y₂₉Al₂₁Ti₅ oxynitride with 30% N", "family": "silicate, aluminate and oxynitride glasses", "design": {"Al": 21, "Mg": 0, "Sr": 0, "La": 0, "Y": 29, "Sc": 0, "Ta": 0, "Ti": 5, "nitrogen": 30}, "nominal_atomic_percent": {"Si": 17.84, "Y": 11.5, "Al": 8.33, "Ti": 1.98, "O": 42.24, "N": 18.1}, "method": "One small cell of this glass, which a learned potential quenched from the melt. r²SCAN in the DFT code relaxed the atoms without spin, in a cell whose volume the potential had set, and HSE06 was run on the result. A gap lies between a cell's highest filled and lowest empty levels at Γ, so tail and defect states count. The formation energy is from the elements' crystals and O₂ and N₂ molecules, with no correction. The quench is many orders of magnitude faster than any real melt's, and the glass has no hydrogen or pores, so a deposited film may be denser or lighter. This composition may crystallise, unmix or lose nitrogen when it is really melted.", "check_against_measurements": "None of these values has been checked against measurements.", "atoms_in_the_cell": {"Al": 7, "N": 14, "O": 33, "Si": 14, "Ti": 1, "Y": 9}, "shows_crystalline_order": false, "formation_energy_ev_per_atom": -2.671, "r2scan_gap_ev": 2.538, "hse06_gap_ev": 3.683, "relaxation": {"converged": true, "steps": 6, "energy_change_ev": -0.1, "largest_force_left_ev_per_angstrom": 0.045}, "structure_from_the_learned_potential": {"cubic_cell_side_angstrom": 9.97, "positions_angstrom": {"Al": [[5.69, 8.781, 0.284], [5.899, 1.602, 8.779], [1.093, 9.452, 7.051], [3.578, 3.63, 5.402], [8.707, 7.453, 5.914], [4.111, 0.589, 6.526], [1.704, 5.263, 0.788]], "N": [[0.985, 4.385, 2.327], [9.968, 2.351, 0.479], [2.324, 8.996, 3.228], [8.846, 5.853, 6.891], [6.088, 1.85, 3.251], [1.842, 0.218, 0.675], [7.667, 7.2, 4.34], [5.3, 5.221, 9.247], [4.316, 8.628, 1.402], [8.486, 3.004, 2.571], [0.854, 1.538, 3.09], [9.6, 9.14, 3.65], [0.701, 7.957, 5.826], [7.244, 4.104, 4.816]], "O": [[4.315, 3.866, 3.78], [7.944, 5.225, 0.242], [4.05, 6.985, 3.546], [4.928, 9.21, 5.556], [8.342, 1.438, 4.671], [4.485, 4.693, 6.48], [2.128, 4.644, 5.159], [6.012, 0.519, 0.179], [3.618, 1.96, 5.67], [0.892, 8.11, 8.416], [2.828, 4.232, 0.01], [0.549, 5.577, 9.432], [5.05, 8.629, 8.571], [0.429, 0.652, 5.775], [7.548, 2.196, 8.886], [3.576, 1.408, 2.612], [4.542, 2.638, 8.757], [1.215, 6.657, 3.597], [9.087, 9.724, 0.302], [6.221, 5.703, 2.039], [9.671, 4.76, 4.56], [4.968, 3.3, 1.255], [7.119, 9.259, 2.475], [9.042, 3.231, 6.759], [6.809, 7.443, 0.029], [0.308, 0.732, 8.241], [5.728, 6.771, 6.783], [7.883, 8.747, 6.939], [8.907, 7.286, 1.914], [2.814, 9.747, 7.378], [5.856, 0.763, 7.232], [2.387, 6.86, 1.193], [3.287, 6.55, 7.963]], "Si": [[1.176, 5.058, 3.908], [4.349, 3.834, 9.801], [4.701, 2.669, 2.734], [3.256, 7.708, 2.338], [9.832, 0.748, 4.265], [2.115, 0.539, 2.319], [0.415, 0.759, 9.902], [4.707, 5.8, 7.676], [8.599, 4.523, 5.84], [6.437, 5.867, 0.428], [0.179, 2.832, 2.112], [7.443, 2.661, 3.897], [1.028, 8.198, 4.151], [8.246, 8.238, 3.1]], "Ti": [[5.988, 8.634, 7.002]], "Y": [[9.053, 3.89, 8.918], [8.329, 5.303, 2.699], [1.244, 6.207, 7.23], [5.612, 5.851, 4.481], [2.901, 8.519, 9.362], [7.734, 1.24, 1.237], [9.114, 7.486, 9.711], [5.082, 9.677, 3.372], [8.416, 1.124, 7.017]]}}, "structure_relaxed_by_dft": {"cubic_cell_side_angstrom": 9.97, "positions_angstrom": {"Al": [[5.722, 8.78, 0.306], [5.885, 1.606, 8.784], [1.108, 9.47, 7.054], [3.567, 3.632, 5.383], [8.705, 7.448, 5.898], [4.11, 0.623, 6.526], [1.708, 5.268, 0.799]], "N": [[0.978, 4.381, 2.323], [9.947, 2.343, 0.475], [2.329, 8.983, 3.234], [8.862, 5.855, 6.879], [6.086, 1.849, 3.241], [1.844, 0.222, 0.666], [7.688, 7.163, 4.312], [5.297, 5.211, 9.253], [4.33, 8.61, 1.399], [8.478, 3.001, 2.56], [0.838, 1.521, 3.071], [9.588, 9.131, 3.691], [0.705, 7.986, 5.843], [7.241, 4.095, 4.82]], "O": [[4.292, 3.868, 3.76], [7.946, 5.221, 0.254], [4.074, 7.002, 3.553], [4.923, 9.226, 5.558], [8.337, 1.435, 4.66], [4.48, 4.682, 6.48], [2.125, 4.659, 5.159], [5.998, 0.526, 0.186], [3.591, 1.966, 5.656], [0.9, 8.122, 8.43], [2.813, 4.22, 0.01], [0.55, 5.59, 9.445], [5.083, 8.623, 8.58], [0.43, 0.678, 5.783], [7.54, 2.204, 8.894], [3.572, 1.392, 2.623], [4.526, 2.64, 8.747], [1.165, 6.651, 3.627], [9.103, 9.714, 0.29], [6.219, 5.698, 2.035], [9.668, 4.728, 4.565], [4.953, 3.286, 1.256], [7.129, 9.246, 2.447], [9.019, 3.241, 6.775], [6.829, 7.433, 0.04], [0.308, 0.737, 8.239], [5.743, 6.759, 6.795], [7.841, 8.772, 6.874], [8.925, 7.292, 1.914], [2.831, 9.759, 7.392], [5.846, 0.773, 7.239], [2.391, 6.854, 1.218], [3.306, 6.552, 7.966]], "Si": [[1.156, 5.049, 3.913], [4.336, 3.827, 9.812], [4.687, 2.659, 2.732], [3.265, 7.705, 2.34], [9.829, 0.75, 4.271], [2.116, 0.526, 2.312], [0.422, 0.761, 9.898], [4.708, 5.79, 7.674], [8.598, 4.526, 5.842], [6.439, 5.863, 0.427], [0.166, 2.828, 2.11], [7.443, 2.661, 3.885], [1.031, 8.199, 4.164], [8.254, 8.238, 3.092]], "Ti": [[5.962, 8.623, 6.986]], "Y": [[9.049, 3.902, 8.923], [8.335, 5.307, 2.698], [1.261, 6.248, 7.234], [5.623, 5.837, 4.464], [2.924, 8.532, 9.361], [7.755, 1.245, 1.204], [9.125, 7.476, 9.741], [5.118, 9.673, 3.368], [8.422, 1.142, 7.016]]}}, "run_times": ["a learned potential's quench at 7 K/ps in LAMMPS, 4 melts to a run, 4 runs (401 atoms): 4,812 to 4,849 s each on 4 vCPUs (AMD EPYC).", "a learned potential's quench of 6 small cells in LAMMPS (78 atoms): 243 s on 4 vCPUs (Intel Xeon).", "r²SCAN relaxation, 6 runs (78 to 81 atoms): 16 to 114 s each on 16 vCPUs (AMD EPYC, Intel Xeon).", "r²SCAN single point, 6 runs (78 to 81 atoms): 5 to 28 s each on 16 vCPUs (AMD EPYC, Intel Xeon).", "HSE06 single point, 6 runs (78 to 81 atoms): 13 to 29 s each on 16 vCPUs (AMD EPYC, Intel Xeon)."]}